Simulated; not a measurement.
{"property": "wetting of a surface by a metal: the energies of its first pseudomorphic layers", "metal": "Re", "substrate": "Pd(110)", "series": ["Whole layers on Pd(110), by the metal", "Whole layers of Re, by the substrate"], "slab": "The slab was cut from the bulk crystal, and its lowest 3 atoms are held. Its cell has 11 atoms.", "method": "Plane-wave PAW DFT, with a dipole correction, a 17×12 k-mesh shifted off Γ and 0.15 eV of Gaussian smearing, from which the energies are extrapolated to none. r²SCAN+rVV10 (cutoff 450 eV) chose the structures. PBEsol (420 eV), rev-vdW-DF2 (420 eV) and RPBE (420 eV) relaxed those again wherever they give a value, with no wider search. Each of these has its own lattice constant. In the DFT code each final energy had a search for lower electronic states with collinear spins, which doesn't try every magnetic order. There is no spin–orbit, zero-point or thermal term, and no vibrations were calculated. The free atom is in each method's lowest state, which needn't be the real atom's.", "search": "Each layer has one atom in the face's smallest cell. It was relaxed from each deep hollow of the best stack so far. The stacks of two and three were also built whole on the clean slab, with each layer in either of its two deepest places, and relaxed. Each method then relaxed the best again from a shifted start with no symmetry, while the other places may be saddles. The buried layer began as the first, with its atom and the substrate's top one swapped. The face's smallest cell allows nothing with a longer period, such as a slightly denser or looser layer, a dislocation, a ripple, or an alloy or antiferromagnetic order within a layer, any of which could lie lower. The clean face is unreconstructed too, which favours wetting where the real one reconstructs.", "definitions": "A layer's energy is the best stack's with it less the best without it, for each atom, over the unstrained bulk metal. If the first is negative, a whole layer is lower than large islands on this bare surface, so the metal wets it in equilibrium. If it's positive, this pseudomorphic layer alone doesn't wet.", "known_errors": "This method missed our own mark against measurements. In r²SCAN+rVV10 the first layer's sign gave the observed growth in 29 of 35 pairs, and wrongly said 'wets' in 1 and 'does not wet' in 5, while guessing that metals alone are wetted gets 29. Most of the latter misses are cobalt's. Real growth needn't be in equilibrium, and no nitride or carbide was among those pairs. On twelve of their own faces, metals' layers, which should be zero, were within 0.04 eV of it (about 1% of their cohesive energies). The smallest cell can hold a layer that isn't stable. ", "doubts": ["Some of these results are doubtful; see the notes after them."], "layers'_energies_over_the_bulk_metal_eV": {"layer 1": {"r²SCAN+rVV10": 1.63, "PBEsol": 1.47, "rev-vdW-DF2": 1.48, "RPBE": 1.64}, "layer 2": {"r²SCAN+rVV10": -0.36, "PBEsol": -0.32, "rev-vdW-DF2": -0.33, "RPBE": -0.32}, "layer 3": {"r²SCAN+rVV10": -0.1, "PBEsol": -0.13, "rev-vdW-DF2": -0.11, "RPBE": -0.14}}, "agreement_on_the_sign": {"layer 1": "all 4 methods agree", "layer 2": "all 4 methods agree", "layer 3": "all 4 methods agree"}, "first_layer's_change_of_the_surface_energy_J_per_m2": {"r²SCAN+rVV10": 2.44, "PBEsol": 2.21, "rev-vdW-DF2": 2.19, "RPBE": 2.35}, "first_layer's_binding_against_free_atoms_eV": {"r²SCAN+rVV10": 6.33, "PBEsol": 7.32, "rev-vdW-DF2": 6.6, "RPBE": 5.4}, "first_layer_buried_under_the_substrate's_top_layer_over_lying_on_it_eV": {"r²SCAN+rVV10": -1.05, "PBEsol": -1.14, "rev-vdW-DF2": -1.08, "RPBE": -1.06}, "free_atom's_unpaired_electrons": {"r²SCAN+rVV10": 5.0, "PBEsol": 5.0, "rev-vdW-DF2": 5.0, "RPBE": 5.0}, "bulk_metal_cohesive_energy_eV": {"r²SCAN+rVV10": 7.96, "PBEsol": 8.79, "rev-vdW-DF2": 8.08, "RPBE": 7.04}, "in_r²SCAN+rVV10": {"surface_cell_ang": [[2.751, 0.0], [0.0, 3.89]], "bulk_metal": "hcp, with a = 2.752 Å and c = 4.453 Å", "principal_strains_of_the_layers_percent": {"against fcc (110) at the same volume per atom": [0.3, 0.3]}, "clean_slab": {"work_function_eV": 4.79}, "with 1 layer": {"neighbours_beneath_from_the_first_layer_up": ["1 Pd at 2.53 Å and 4 Pd at 2.60 Å, and straight above Pd at a depth of 2.53 Å"], "bader_charges_from_the_first_layer_up_e": [0.37], "Hirshfeld_moments_from_the_first_layer_up_muB": [0.76], "top_layer's_d_band_centre_within_-10_to_8_eV_of_the_Fermi_level_eV": -1.01, "work_function_eV": 4.7, "atoms_ang": ["Pd 0.000 0.000 2.000", "Pd 1.376 1.945 3.376", "Pd 0.000 0.000 4.751", "Pd 1.376 1.945 6.139", "Pd 0.000 0.000 7.508", "Pd 1.376 1.945 8.888", "Pd 0.000 0.000 10.270", "Pd 1.376 1.945 11.658", "Pd 0.000 0.000 13.024", "Pd 1.376 1.945 14.427", "Pd 0.000 0.000 15.928", "Re 1.376 1.945 16.959"]}, "with 2 layers": {"neighbours_beneath_from_the_first_layer_up": ["2 Pd at 2.74 Å, 1 Pd at 2.79 Å and 2 Pd at 2.82 Å, and straight above Pd at a depth of 2.79 Å", "2 Re at 2.46 Å and 1 Pd at 2.63 Å"], "bader_charges_from_the_first_layer_up_e": [0.24, 0.04], "Hirshfeld_moments_from_the_first_layer_up_muB": [0.0, -0.07], "top_layer's_d_band_centre_within_-10_to_8_eV_of_the_Fermi_level_eV": -0.87, "work_function_eV": 4.7, "atoms_ang": ["Pd 0.000 0.000 2.000", "Pd 1.376 1.945 3.376", "Pd 0.000 0.000 4.751", "Pd 1.374 1.945 6.142", "Pd -0.003 -0.001 7.508", "Pd 1.370 1.944 8.890", "Pd -0.007 -0.002 10.273", "Pd 1.370 1.943 11.650", "Pd -0.009 -0.002 13.033", "Pd 1.352 1.943 14.427", "Pd -0.018 -0.002 15.788", "Re 1.275 1.943 17.216", "Re 3.089 3.888 18.391"]}, "with 3 layers": {"neighbours_beneath_from_the_first_layer_up": ["2 Pd at 2.75 Å and 3 Pd at 2.78 Å, and straight above Pd at a depth of 2.78 Å", "2 Re at 2.69 Å, 1 Pd at 2.75 Å and 2 Re at 2.78 Å, and straight above Pd at a depth of 2.75 Å", "1 Re at 2.45 Å, 2 Re at 2.59 Å and 2 Re at 2.67 Å, and straight above Re at a depth of 2.45 Å"], "bader_charges_from_the_first_layer_up_e": [0.34, 0.06, -0.06], "Hirshfeld_moments_from_the_first_layer_up_muB": [-0.01, 0.0, -0.01], "top_layer's_d_band_centre_within_-10_to_8_eV_of_the_Fermi_level_eV": -0.83, "work_function_eV": 4.54, "atoms_ang": ["Pd 0.000 0.000 2.000", "Pd 1.376 1.945 3.376", "Pd 0.000 0.000 4.751", "Pd 1.376 1.945 6.141", "Pd 0.000 0.000 7.505", "Pd 1.376 1.945 8.888", "Pd 0.000 0.000 10.269", "Pd 1.376 1.946 11.646", "Pd 0.002 0.001 13.034", "Pd 1.382 1.946 14.428", "Pd 0.011 0.001 15.802", "Re 1.364 1.946 17.205", "Re 2.826 3.892 18.548", "Re 4.129 5.837 19.659"]}, "with the buried layer": {"top_atoms_ang": ["Pd 0.000 0.000 13.064", "Pd 1.376 1.945 14.414", "Re 0.000 0.000 15.700", "Pd 1.376 1.945 17.037"]}}, "notes_on_the_results": {"doubts": ["The program questioned the state or energy of the stack of 1 in r²SCAN+rVV10 (unconfirmed_state), the stack of 1 in RPBE (unconfirmed_state), the stack of 2 in RPBE (unconfirmed_state), the stack of 3 in r²SCAN+rVV10 (unconfirmed_state), the buried layer in r²SCAN+rVV10 (unconfirmed_state), the buried layer in RPBE (unconfirmed_state), the clean slab in r²SCAN+rVV10 (unconfirmed_state) and the clean slab in RPBE (unconfirmed_state).", "The clean slab is magnetic in r²SCAN+rVV10 and RPBE, which may be an artefact, and the energies there include whatever of that magnetism the metal quenches."]}, "run_times": ["r²SCAN+rVV10 relaxation of a bulk metal in the DFT code, 2 runs (1 to 2 atoms): 9 to 15 s each on 8 vCPUs (AMD EPYC).", "r²SCAN+rVV10 relaxation of a clean slab (11 atoms): 249 s on 16 vCPUs (AMD EPYC).", "r²SCAN+rVV10 relaxation of whole layers, with the search for lower states, in the DFT code, 18 runs (12 to 14 atoms): 405 to 1,314 s each on 8 vCPUs (AMD EPYC, AMD EPYC 9755, Intel Xeon).", "r²SCAN+rVV10 relaxation of whole layers from a shifted start, with no symmetry, in the DFT code, 4 runs (12 to 14 atoms): 249 to 318 s each on 8 vCPUs (AMD EPYC).", "PBEsol relaxation of a bulk metal in the DFT code, 2 runs (1 to 2 atoms): 7 to 9 s each on 8 vCPUs (AMD EPYC).", "PBEsol relaxation of a clean slab (11 atoms): 46 s on 16 vCPUs (AMD EPYC).", "PBEsol relaxation of whole layers, with the search for lower states, in the DFT code, 4 runs (12 to 14 atoms): 123 to 355 s each on 8 vCPUs (AMD EPYC).", "PBEsol relaxation of whole layers from a shifted start, with no symmetry, in the DFT code, 4 runs (12 to 14 atoms): 55 to 129 s each on 8 vCPUs (AMD EPYC).", "rev-vdW-DF2 relaxation of a bulk metal in the DFT code, 2 runs (1 to 2 atoms): 9 to 11 s each on 8 vCPUs (AMD EPYC).", "rev-vdW-DF2 relaxation of a clean slab (11 atoms): 37 s on 16 vCPUs (AMD EPYC).", "rev-vdW-DF2 relaxation of whole layers, with the search for lower states, in the DFT code, 4 runs (12 to 14 atoms): 194 to 654 s each on 8 vCPUs (AMD EPYC).", "rev-vdW-DF2 relaxation of whole layers from a shifted start, with no symmetry, in the DFT code, 4 runs (12 to 14 atoms): 111 to 154 s each on 8 vCPUs (AMD EPYC).", "RPBE relaxation of a bulk metal in the DFT code, 2 runs (1 to 2 atoms): 8 to 12 s each on 8 vCPUs (AMD EPYC).", "RPBE relaxation of a clean slab (11 atoms): 29 s on 16 vCPUs (AMD EPYC).", "RPBE relaxation of whole layers, with the search for lower states, in the DFT code, 4 runs (12 to 14 atoms): 236 to 564 s each on 8 vCPUs (AMD EPYC, Intel Xeon).", "RPBE relaxation of whole layers from a shifted start, with no symmetry, in the DFT code, 4 runs (12 to 14 atoms): 239 to 277 s each on 8 vCPUs (AMD EPYC).", "r²SCAN+rVV10 single point of a clean slab, with the search for lower states, in the DFT code (11 atoms): 215 s on 16 vCPUs (AMD EPYC).", "r²SCAN+rVV10 states of a free atom in the DFT code (1 atoms): 34 s on 8 vCPUs (AMD EPYC).", "PBEsol single point of a clean slab, with the search for lower states, in the DFT code (11 atoms): 67 s on 16 vCPUs (AMD EPYC).", "PBEsol states of a free atom in the DFT code (1 atoms): 11 s on 8 vCPUs (AMD EPYC).", "rev-vdW-DF2 single point of a clean slab, with the search for lower states, in the DFT code (11 atoms): 74 s on 16 vCPUs (AMD EPYC).", "rev-vdW-DF2 states of a free atom in the DFT code (1 atoms): 17 s on 8 vCPUs (AMD EPYC).", "RPBE single point of a clean slab, with the search for lower states, in the DFT code (11 atoms): 130 s on 16 vCPUs (AMD EPYC).", "RPBE states of a free atom in the DFT code (1 atoms): 10 s on 8 vCPUs (AMD EPYC)."]}